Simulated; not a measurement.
{"material": "Pm-3m TiIr₃(111) on Pn-3m SiC₂N₄(111)", "family": "metals on semiconductors and insulators", "design": {"substrate": "SiC2N4", "film": "TiIr3", "fit": 1}, "method": "One abrupt interface between two stoichiometric slabs in vacuum, at 0 K, with the film strained to the substrate. Indices are on the axes of each space group's standard setting. Each crystal was relaxed beforehand in r²SCAN+rVV10 in VASP. The learned potential PET-MAD ranked its faces and endings, and with D3 chose the arrangement, and but for magnetic metals and some other magnets set the film's thinning and inner displacements and each slab's far face, which DFT holds as they are. r²SCAN+rVV10 in our DFT code (PAW, 480 eV, dipole correction) relaxed up to 6 Å on each side of the interface, and the same atoms of each slab alone, for up to three pairs of endings. The values are those of the pair with the highest work of separation less the cost of its two cuts, which is the potential's less what the bare slabs gain in DFT. That pair's bare substrate is then looked up in a table, made once beforehand, of the slabs that this library's calculations relaxed for the same cut of that face. The lowest in the same cell and on the same k-mesh is taken, unless one on another mesh, or in a smaller cell that tiles this one, is clearly lower. Any with more paired anions is passed over. The table's slab is run as it stands, in this cell and on this k-mesh, and here it's 0.51 J/m² lower than the search's own. So the work of separation, the substrate's bare levels and the dipole are that slab's. The bare film is the search's own, and may not be its lowest. The field that carries the joined cell's band edges to the interface is still fitted with the search's own slab. Band edges are those of the unstrained bulk crystals in HSE06, plus any spin–orbit shift, lined up by the atoms' potentials in each slab's middle, and followed to the interface along any field there.", "check_against_measurements": {"summary": "The barriers were compared with published measurements on 249 pairs, whatever face was measured and with a pair's two barriers related by its measured gap, and were 0.45 eV off for electrons and 0.53 for holes (root mean square), with the largest misses on wide gaps. Their differences between two substrates under one metal beat predicting none, though for electrons only narrowly without the gaps of over 5 eV, but those between two metals on one substrate didn't: they were 0.44 eV off against 0.38, though 70% of those measured at 0.2 eV or more had the right sign. The works were compared with those of 62 pairs, mostly from liquid drops on ceramics or glass and then raised by 28% (the median by which the solid metals' calculated surface energies exceed their liquids' measured surface tensions), and were 0.76 J/m² too high on average, most of all on nitrides, SiC and diamond, and their differences were worse than predicting none (1.04 against 0.54 J/m²). The dipole is unchecked. Where two metals' barriers were calculated to differ by 0.65 eV or more, the measured difference was typically a third of that, so a ranking of metals is the calculation's, and may not hold in real contacts. The 25 electron barriers that were calculated at 0.6 eV or less, with 1.5 eV or more for holes, were 0.5 eV too low on average. About a fifth of the library was added after this comparison: most of its magnets, ordered alloys and semimetals, every crystal of over 24 atoms, and those with Pr, Nd or a noble gas. Eleven electron barriers with those metals, seven of them Cr's, were then 0.77 eV off, or 0.43 without Cr on BN, which was 2.2 eV too low. Three more were stopped unfinished.", "properties": {"electron barrier": {"bar": "missed, with an error in a change of substrate of 0.63 eV, against a bar of 0.40 and 1.31 for predicting no change", "least_change_taken_as_resolved": "0.65 eV"}, "hole barrier": {"bar": "missed, with an error in a change of substrate of 0.80 eV, against a bar of 0.40 and 1.71 for predicting no change", "least_change_taken_as_resolved": "0.8 eV"}}, "failed": {"a barrier's change between two metals on one substrate": "an error of 0.44 eV, against a bar of 0.40 and 0.38 for predicting no change", "work of separation": "an error in a change of 1.04 J/m², against a bar of 0.45 and 0.54 for predicting no change"}}, "known_limit": "Against measurements of liquid metals on crystals with a gap, this method's works of separation did worse than predicting no change. They are those of ideal, clean faces, and can be many times the measured ones, above all on diamond, SiC and nitrides.", "warnings": ["Nothing tests how far the two crystals would react in time, or whether this interface could be grown. Other faces, endings or oxygen contents can give very different values."], "caution": "Some of these results are doubtful; see the notes after them.", "substrate": {"formula": "SiC2N4", "space_group": "Pn-3m", "lattice_lengths_A": [6.639, 6.639, 6.639], "face": "(111)", "cells_in_the_ending": 1, "outer_planes_before_relaxing": "SiN, N₃ at 0.8 Å, C₄ at 1.2 Å, N₃ at 1.6 Å", "on_the_relaxed_bare_face": "each element's outermost atom lies at a depth of 0.0 Å for N, 0.4 Å for C and 0.8 Å for Si", "hse06_gap_eV": 5.56, "r2scan_rvv10_gap_without_spin_orbit_coupling_eV": 4.79, "spin_orbit_coupling_included": false, "bare_ionisation_energy_eV": null, "bare_electron_affinity_eV": null}, "film": {"formula": "TiIr3", "space_group": "Pm-3m", "lattice_lengths_A": [3.841, 3.841, 3.841], "face": "(111)", "cells_in_the_ending": 1, "outer_planes_before_relaxing": "TiIr₃, TiIr₃ at 2.2 Å", "on_the_relaxed_bare_face": "each element's outermost atom lies at a depth of 0.0 Å for Ir and 0.0 Å for Ti", "note": "The lattice lengths are the unstrained crystal's, and the bare levels the strained film's.", "bare_work_function_eV": 5.13}, "fit": "3 cells of TiIr₃(111) on 1 of SiC₂N₄(111), with [11-2] along [10-1], in 76.4 Å² and 142 atoms; the film is strained by −0.2% and −0.2% in the plane and +0.2% along its normal", "values": {"electron_barrier_eV": 2.7, "hole_barrier_eV": 2.86, "work_of_separation_J_per_m2": 1.1, "shortest_distance_across_A": 2.11, "interface_dipole_eV": null}, "standard_errors": {}, "definitions": {"electron_barrier_eV": "The substrate's conduction edge less the Fermi level.", "hole_barrier_eV": "The Fermi level less the substrate's valence edge.", "work_of_separation_J_per_m2": "The energy to part the interface into two relaxed slabs, with the film still strained.", "shortest_distance_across_A": "The shortest distance between an atom of the substrate and one of the film.", "interface_dipole_eV": "How far joining raises the film's levels against the substrate's, from where a common vacuum level puts them."}, "search": ["the learned potential PET-MAD, with D3's dispersion, relaxed 32 placings, and has a work of separation of 1.76 J/m² for this one, against its own bare slabs", "SiC₂N₄ ends, before relaxing and in one cell of its face, in SiN, N₃ at 0.8 Å, C₄ at 1.2 Å, N₃ at 1.6 Å", "TiIr₃ ends, before relaxing and in one cell of its face, in TiIr₃, TiIr₃ at 2.2 Å"], "other_endings": [], "bonding": "shortest distance across 2.11 Å (Ti–N, the film's atom first); contacts within 1.17 times their covalent radii and 0.7 Å of both atoms' shortest: Ti–N 3.9 per nm² at 2.11–2.59 Å, Ir–N 2.6 per nm² at 2.13–2.19 Å, Ir–Si 1.3 per nm² at 2.31 Å, Ti–Si 1.3 per nm² at 2.94 Å", "structure": {"cell_A": [[9.39, 0.0, 0.0], [-4.695, 8.132, 0.0], [0.0, 0.0, 43.2]], "symbols": "N Si N N N C C C C N N N Si N N Si N N N C C C C N N N Si N N Si N N N C C C C N N N Si N N Si N N N C C C C N N N Si N N Si N N N C C C C N N N Si N Ti Ir Ir Ir Ti Ir Ir Ir Ti Ir Ir Ir Ti Ir Ir Ir Ti Ir Ir Ir Ti Ir Ir Ir Ti Ir Ir Ir Ti Ir Ir Ir Ti Ir Ir Ir Ti Ir Ir Ir Ti Ir Ir Ir Ti Ir Ir Ir Ti Ir Ir Ir Ti Ir Ir Ir Ti Ir Ir Ir Ti Ir Ir Ir Ti Ir Ir Ir Ti Ir Ir Ir", "substrate_atoms": 70, "positions_from_the_learned_potential_A": [[8.86, 0.62, 6.64], [-0.16, 5.29, 8.04], [1.47, 5.18, 8.01], [-1.08, 3.93, 7.82], [-0.88, 6.76, 8.04], [9.13, 0.3, 7.76], [2.37, 4.34, 8.12], [7.15, 3.52, 7.92], [-0.58, 7.96, 8.16], [3.31, 3.6, 8.16], [6.02, 3.11, 7.95], [4.3, 0.99, 8.26], [4.57, 2.59, 8.73], [-4.64, 8.08, 8.93], [4.73, 2.71, 10.36], [-4.69, 8.13, 10.55], [-3.33, 7.33, 11.19], [3.33, 7.34, 11.2], [0.01, 1.57, 11.22], [4.69, 2.71, 11.58], [-2.35, 6.78, 11.58], [2.35, 6.78, 11.58], [-0.0, 2.71, 11.58], [-1.37, 6.21, 11.98], [1.37, 6.21, 11.98], [-0.0, 3.84, 11.98], [0.0, 5.42, 12.54], [4.69, 2.71, 12.78], [0.0, 5.42, 14.21], [4.69, 2.71, 14.46], [6.06, 1.92, 15.01], [3.33, 1.92, 15.01], [4.69, 4.29, 15.01], [0.0, 5.42, 15.41], [7.04, 1.36, 15.41], [2.35, 1.36, 15.41], [4.69, 5.42, 15.41], [8.02, 0.79, 15.81], [1.37, 0.79, 15.81], [4.69, 6.55, 15.81], [0.0, 0.0, 16.37], [0.0, 5.42, 16.62], [0.0, 0.0, 18.04], [-0.0, 5.42, 18.29], [1.37, 4.63, 18.85], [-1.37, 4.63, 18.85], [0.0, 7.0, 18.85], [0.0, 0.0, 19.25], [2.35, 4.07, 19.25], [-2.35, 4.07, 19.25], [4.69, -0.0, 19.25], [3.32, 3.5, 19.67], [6.07, 3.5, 19.65], [4.68, 1.13, 19.65], [4.69, 2.72, 20.12], [4.63, 8.12, 20.46], [4.73, 2.7, 21.82], [0.3, 0.23, 22.07], [-3.11, 7.29, 22.48], [3.58, 8.06, 23.06], [0.82, 1.79, 22.44], [4.81, 2.99, 22.96], [-2.11, 6.74, 22.86], [2.56, 7.38, 22.86], [0.66, 3.0, 22.37], [-1.16, 6.12, 23.33], [1.54, 6.77, 22.67], [0.57, 4.2, 22.27], [0.53, 5.52, 23.4], [4.83, 3.27, 24.17], [0.29, 3.25, 36.46], [-2.06, 7.33, 36.56], [2.63, 1.88, 36.56], [0.31, 0.54, 36.56], [1.85, 0.55, 34.44], [-0.49, 4.61, 34.39], [-0.49, 1.9, 34.39], [1.86, 3.26, 34.39], [3.42, 3.26, 32.17], [1.07, 1.9, 32.17], [1.07, 4.61, 32.17], [3.42, 0.55, 32.17], [0.28, 3.26, 29.98], [-2.05, 7.32, 29.95], [2.65, 1.9, 29.95], [0.3, 0.55, 29.95], [1.85, 0.55, 27.69], [-0.49, 4.61, 27.73], [-0.49, 1.9, 27.73], [1.83, 3.26, 27.76], [3.34, 3.25, 25.62], [1.07, 1.88, 25.56], [1.05, 4.65, 25.48], [3.37, 0.54, 25.61], [4.99, 5.96, 36.46], [7.32, 1.91, 36.56], [-2.06, 4.59, 36.56], [5.01, 3.25, 36.56], [6.54, 3.26, 34.44], [4.2, 7.32, 34.39], [4.2, 4.61, 34.39], [-2.84, 5.97, 34.39], [-1.28, 5.97, 32.17], [5.77, 4.61, 32.17], [-3.62, 7.32, 32.17], [-1.28, 3.26, 32.17], [4.99, 5.97, 29.98], [7.33, 1.9, 29.94], [-2.06, 4.61, 29.94], [4.99, 3.25, 29.94], [6.56, 3.26, 27.7], [4.19, 7.32, 27.75], [4.2, 4.61, 27.74], [-2.84, 5.95, 27.73], [-1.32, 5.96, 25.55], [5.76, 4.62, 25.55], [-3.63, 7.35, 25.6], [-1.32, 3.23, 25.59], [4.99, 0.54, 36.46], [2.63, 4.62, 36.56], [2.63, 7.3, 36.56], [0.31, 5.96, 36.56], [1.85, 5.97, 34.44], [4.2, 1.9, 34.39], [-0.49, 7.32, 34.39], [6.55, 0.55, 34.39], [8.11, 0.55, 32.17], [1.07, 7.32, 32.17], [5.77, 1.9, 32.17], [3.42, 5.97, 32.17], [4.99, 0.54, 29.98], [2.63, 4.61, 29.94], [2.64, 7.32, 29.95], [0.29, 5.96, 29.94], [1.85, 5.97, 27.7], [4.2, 1.9, 27.74], [-0.5, 7.31, 27.74], [6.56, 0.56, 27.73], [8.1, 0.54, 25.51], [1.07, 7.32, 25.59], [5.78, 1.88, 25.57], [3.38, 5.97, 25.62]], "relaxed_positions_A": [[8.86, 0.62, 6.64], [-0.16, 5.29, 8.04], [1.47, 5.18, 8.01], [-1.08, 3.93, 7.82], [-0.88, 6.76, 8.04], [9.13, 0.3, 7.76], [2.37, 4.34, 8.12], [7.15, 3.52, 7.92], [-0.58, 7.96, 8.16], [3.31, 3.6, 8.16], [6.02, 3.11, 7.95], [4.3, 0.99, 8.26], [4.57, 2.59, 8.73], [-4.64, 8.08, 8.93], [4.73, 2.71, 10.36], [-4.69, 8.13, 10.55], [-3.33, 7.33, 11.19], [3.33, 7.34, 11.2], [0.01, 1.57, 11.22], [4.69, 2.71, 11.58], [-2.35, 6.78, 11.58], [2.35, 6.78, 11.58], [0.0, 2.71, 11.58], [-1.37, 6.21, 11.98], [1.37, 6.21, 11.98], [0.0, 3.84, 11.98], [0.0, 5.42, 12.54], [4.69, 2.71, 12.78], [0.0, 5.42, 14.21], [4.69, 2.71, 14.46], [6.06, 1.92, 15.01], [3.33, 1.92, 15.01], [4.69, 4.29, 15.01], [0.0, 5.42, 15.41], [7.04, 1.36, 15.41], [2.35, 1.36, 15.41], [4.69, 5.42, 15.41], [8.02, 0.79, 15.81], [1.37, 0.79, 15.81], [4.69, 6.55, 15.81], [0.0, 0.0, 16.37], [0.0, 5.42, 16.62], [0.0, 0.0, 18.04], [0.0, 5.42, 18.29], [1.37, 4.63, 18.85], [-1.37, 4.63, 18.85], [0.0, 7.0, 18.85], [0.0, 0.0, 19.25], [2.35, 4.07, 19.25], [-2.35, 4.07, 19.25], [4.69, 0.0, 19.25], [3.32, 3.5, 19.66], [6.05, 3.5, 19.61], [4.68, 1.14, 19.62], [4.7, 2.71, 20.16], [4.64, 8.08, 20.45], [4.76, 2.67, 21.84], [0.31, 0.2, 22.08], [-3.11, 7.27, 22.49], [3.58, 8.01, 23.02], [0.8, 1.79, 22.33], [4.85, 3.02, 22.97], [-2.09, 6.73, 22.86], [2.56, 7.33, 22.79], [0.62, 2.99, 22.25], [-1.11, 6.15, 23.3], [1.54, 6.73, 22.62], [0.51, 4.19, 22.15], [0.55, 5.45, 23.37], [4.89, 3.32, 24.16], [0.3, 3.29, 36.49], [-2.06, 7.37, 36.59], [2.63, 1.92, 36.59], [0.32, 0.58, 36.59], [1.85, 0.59, 34.47], [-0.49, 4.65, 34.42], [-0.49, 1.94, 34.42], [1.86, 3.3, 34.42], [3.42, 3.3, 32.2], [1.07, 1.94, 32.2], [1.07, 4.65, 32.2], [3.42, 0.58, 32.2], [0.29, 3.29, 30.0], [-2.05, 7.36, 29.98], [2.64, 1.94, 29.98], [0.29, 0.59, 29.98], [1.84, 0.58, 27.76], [-0.5, 4.66, 27.75], [-0.51, 1.92, 27.74], [1.84, 3.3, 27.77], [3.37, 3.27, 25.62], [1.06, 1.92, 25.59], [1.06, 4.67, 25.48], [3.37, 0.56, 25.65], [4.99, 6.0, 36.49], [7.33, 1.95, 36.59], [-2.06, 4.63, 36.59], [5.01, 3.29, 36.59], [6.55, 3.3, 34.47], [4.2, 7.36, 34.42], [4.2, 4.65, 34.42], [-2.83, 6.01, 34.42], [-1.27, 6.01, 32.2], [5.77, 4.65, 32.2], [-3.62, 7.36, 32.2], [-1.27, 3.3, 32.2], [4.99, 6.01, 30.01], [7.33, 1.94, 29.97], [-2.06, 4.65, 29.97], [4.99, 3.3, 29.97], [6.56, 3.28, 27.76], [4.19, 7.37, 27.76], [4.19, 4.63, 27.76], [-2.84, 5.98, 27.74], [-1.33, 5.97, 25.57], [5.77, 4.64, 25.59], [-3.65, 7.39, 25.62], [-1.3, 3.24, 25.61], [4.99, 0.58, 36.49], [2.63, 4.66, 36.59], [2.63, 7.34, 36.59], [0.32, 6.0, 36.59], [1.85, 6.01, 34.47], [4.2, 1.94, 34.42], [-0.49, 7.36, 34.42], [6.56, 0.59, 34.42], [8.12, 0.58, 32.2], [1.07, 7.36, 32.2], [5.77, 1.94, 32.2], [3.42, 6.01, 32.2], [4.99, 0.58, 30.01], [2.64, 4.65, 29.97], [2.64, 7.36, 29.98], [0.29, 6.0, 29.98], [1.85, 6.0, 27.77], [4.19, 1.94, 27.76], [-0.5, 7.34, 27.76], [6.56, 0.59, 27.74], [8.08, 0.56, 25.51], [1.07, 7.35, 25.64], [5.79, 1.92, 25.59], [3.37, 6.01, 25.66]], "largest_force_eV_per_A": 0.073}, "notes_on_the_results": {"warnings": ["Alone, the slab of SiC₂N₄ has states deep in its gap, as a face that isn't fully reconstructed does. Its bare levels, the dipole and the work may therefore be far from a real surface's, and so may the line-up where the crystals hardly bond.", "The joined cell has rearranged, moving an atom of N in SiC₂N₄ by 1.5 Å, and another search could end elsewhere.", "Alone, the slab of SiC₂N₄ has rearranged, moving an atom of N by 3.1 Å. Its bare levels are that slab's, and the work is measured against it.", "The method joins the film to the table's slab again only where under 0.5 J/m² of work is left, so this joined cell is the search's own, and may not be the lowest. A lower one would have a higher work, and could have another line-up and dipole.", "The comparison with measurements had each search's own bare slabs and joined cell, so it doesn't test a work that is found this way."], "why_null": "Values of bare_ionisation_energy_eV, bare_electron_affinity_eV and interface_dipole_eV that aren't known to be sound are left out."}, "run_times": ["structure search with the learned potential PET-MAD and D3 (142 atoms): 535 s on 16 vCPUs (AMD EPYC).", "r²SCAN+rVV10 potentials and edges of a bulk crystal in our DFT code (14 atoms): 5 s on 16 vCPUs (AMD EPYC).", "HSE06 band edges of a bulk crystal in our DFT code (14 atoms): 7 s on 16 vCPUs (AMD EPYC).", "r²SCAN+rVV10 relaxation of a slab in our DFT code, 4 runs (70 to 142 atoms): 45 to 317 s each on 16 vCPUs (AMD EPYC, Intel Xeon).", "r²SCAN+rVV10 single point of a slab in our DFT code, 3 runs (70 to 142 atoms): 36 to 344 s each on 16 vCPUs (AMD EPYC, Intel Xeon).", "r²SCAN+rVV10 single point of the table's slab in our DFT code (70 atoms): 31 s on 16 vCPUs (AMD EPYC).", "HSE06 band edges of SiC₂N₄, at listed points and over the zone, in our DFT code (14 atoms): 13 s on 16 vCPUs (AMD EPYC)."]}